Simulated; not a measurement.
{"material": "amorphous Si₇₄Ta₁₉Al₇ oxynitride with 35% N", "family": "silicate, aluminate and oxynitride glasses", "design": {"Al": 7, "Mg": 0, "Sr": 0, "La": 0, "Y": 0, "Sc": 0, "Ta": 19, "Ti": 0, "nitrogen": 35}, "nominal_atomic_percent": {"Si": 26.88, "Ta": 6.9, "Al": 2.54, "O": 41.39, "N": 22.29}, "method": "One small cell of this glass, which a learned potential quenched from the melt. r²SCAN in the DFT code relaxed the atoms without spin, in a cell whose volume the potential had set, and HSE06 was run on the result. A gap lies between a cell's highest filled and lowest empty levels at Γ, so tail and defect states count. The formation energy is from the elements' crystals and O₂ and N₂ molecules, with no correction. The quench is many orders of magnitude faster than any real melt's, and the glass has no hydrogen or pores, so a deposited film may be denser or lighter. This composition may crystallise, unmix or lose nitrogen when it is really melted.", "check_against_measurements": "None of these values has been checked against measurements.", "atoms_in_the_cell": {"Al": 2, "N": 18, "O": 33, "Si": 21, "Ta": 6}, "shows_crystalline_order": false, "formation_energy_ev_per_atom": -2.168, "r2scan_gap_ev": 2.377, "hse06_gap_ev": 3.262, "relaxation": {"converged": true, "steps": 10, "energy_change_ev": -0.266, "largest_force_left_ev_per_angstrom": 0.015}, "structure_from_the_learned_potential": {"cubic_cell_side_angstrom": 10.257, "positions_angstrom": {"Al": [[3.219, 6.396, 2.066], [1.43, 8.923, 9.879]], "N": [[9.944, 1.638, 1.835], [7.601, 4.117, 1.234], [0.606, 9.491, 8.163], [6.345, 9.275, 0.891], [8.505, 10.103, 9.948], [2.233, 2.916, 0.8], [9.984, 4.547, 2.756], [6.448, 1.847, 9.808], [3.362, 3.528, 5.416], [7.354, 0.357, 4.741], [3.776, 1.946, 9.368], [10.153, 9.94, 4.834], [8.926, 9.282, 2.621], [3.843, 8.049, 2.786], [3.953, 6.504, 5.247], [1.648, 1.899, 3.65], [6.913, 1.506, 2.028], [4.887, 9.194, 5.16]], "O": [[0.7, 2.842, 6.02], [9.842, 6.819, 4.218], [9.787, 5.295, 0.004], [4.916, 3.244, 1.303], [7.573, 5.329, 8.844], [7.645, 5.636, 3.575], [5.595, 4.814, 6.233], [2.348, 0.954, 6.101], [2.283, 8.529, 5.227], [9.811, 6.445, 7.958], [1.258, 9.636, 1.291], [3.634, 5.019, 3.043], [10.062, 7.926, 10.229], [9.278, 1.334, 7.635], [8.044, 3.006, 3.797], [1.463, 6.541, 2.234], [3.241, 8.941, 10.09], [6.073, 7.49, 6.795], [7.815, 8.111, 4.852], [1.558, 5.274, 4.603], [2.662, 4.512, 8.893], [1.775, 6.885, 9.294], [1.06, 2.521, 8.596], [5.323, 2.577, 7.253], [5.718, 2.491, 4.602], [9.224, 3.88, 7.565], [5.582, 0.145, 7.813], [8.16, 9.283, 7.306], [4.154, 6.371, 8.017], [7.745, 6.752, 0.795], [3.827, 6.225, 0.436], [3.951, 0.751, 1.661], [8.175, 5.801, 6.123]], "Si": [[3.186, 5.083, 4.594], [2.069, 2.355, 5.255], [8.29, 4.299, 2.86], [2.395, 2.989, 9.325], [6.47, 2.84, 1.024], [9.161, 10.085, 8.299], [3.209, 5.991, 9.244], [8.113, 5.319, 0.138], [3.786, 8.106, 4.564], [5.267, 1.601, 8.531], [8.325, 6.559, 4.724], [8.637, 5.358, 7.582], [0.17, 6.544, 9.439], [8.551, 9.505, 4.302], [10.199, 2.629, 7.429], [3.781, 2.162, 0.86], [5.037, 3.308, 5.845], [4.988, 6.303, 6.599], [0.612, 5.858, 3.41], [6.971, 1.743, 3.803], [7.089, 0.561, 0.509]], "Ta": [[1.23, 9.702, 6.217], [8.334, 8.561, 0.947], [4.369, 9.191, 1.283], [6.326, 9.381, 6.308], [0.886, 2.968, 2.24], [0.421, 0.186, 2.738]]}}, "structure_relaxed_by_dft": {"cubic_cell_side_angstrom": 10.257, "positions_angstrom": {"Al": [[3.21, 6.379, 2.057], [1.445, 8.989, 9.852]], "N": [[9.96, 1.725, 1.799], [7.588, 4.14, 1.241], [0.641, 9.541, 8.154], [6.35, 9.271, 0.921], [8.519, 10.121, 9.967], [2.26, 2.924, 0.803], [9.967, 4.555, 2.782], [6.437, 1.84, 9.803], [3.343, 3.509, 5.403], [7.34, 0.37, 4.729], [3.788, 1.902, 9.375], [10.148, 9.949, 4.826], [8.942, 9.337, 2.614], [3.852, 8.039, 2.792], [3.948, 6.479, 5.246], [1.62, 1.864, 3.611], [6.911, 1.52, 2.019], [4.848, 9.187, 5.22]], "O": [[0.677, 2.807, 5.977], [9.84, 6.853, 4.236], [9.812, 5.306, 10.238], [4.925, 3.244, 1.296], [7.586, 5.306, 8.85], [7.622, 5.659, 3.592], [5.573, 4.771, 6.248], [2.347, 0.916, 6.056], [2.271, 8.487, 5.236], [9.775, 6.517, 7.974], [1.273, 9.743, 1.258], [3.566, 4.992, 3.046], [10.101, 7.956, 0.003], [9.258, 1.359, 7.62], [8.013, 3.024, 3.803], [1.464, 6.559, 2.274], [3.262, 8.934, 10.13], [6.098, 7.428, 6.802], [7.79, 8.127, 4.854], [1.538, 5.264, 4.616], [2.685, 4.469, 8.858], [1.779, 6.859, 9.261], [1.094, 2.474, 8.559], [5.27, 2.502, 7.22], [5.688, 2.491, 4.571], [9.313, 3.936, 7.592], [5.589, 0.086, 7.848], [8.183, 9.29, 7.339], [4.159, 6.356, 8.018], [7.834, 6.759, 0.804], [3.809, 6.167, 0.434], [3.999, 0.756, 1.7], [8.182, 5.787, 6.123]], "Si": [[3.157, 5.066, 4.601], [2.053, 2.33, 5.233], [8.277, 4.32, 2.881], [2.404, 2.953, 9.331], [6.47, 2.848, 1.009], [9.181, 10.108, 8.287], [3.204, 5.954, 9.232], [8.144, 5.313, 0.135], [3.777, 8.085, 4.573], [5.266, 1.549, 8.516], [8.324, 6.577, 4.735], [8.658, 5.387, 7.594], [0.182, 6.579, 9.438], [8.537, 9.531, 4.303], [10.215, 2.636, 7.416], [3.795, 2.157, 0.854], [5.018, 3.274, 5.837], [4.979, 6.268, 6.601], [0.595, 5.871, 3.434], [6.961, 1.747, 3.803], [7.073, 0.57, 0.522]], "Ta": [[1.197, 9.687, 6.186], [8.321, 8.586, 0.931], [4.374, 9.208, 1.329], [6.304, 9.32, 6.324], [0.91, 3.029, 2.25], [0.417, 0.247, 2.699]]}}, "run_times": ["a learned potential's quench at 7 K/ps in LAMMPS, 4 melts to a run, 4 runs (397 to 402 atoms): 4,023 to 4,203 s each on 4 vCPUs (AMD EPYC).", "a learned potential's quench of 6 small cells in LAMMPS (80 atoms): 396 s on 4 vCPUs (AMD EPYC).", "r²SCAN relaxation, 6 runs (77 to 80 atoms): 32 to 73 s each on 16 vCPUs (Intel Xeon).", "r²SCAN single point, 6 runs (77 to 80 atoms): 6 to 13 s each on 16 vCPUs (AMD EPYC, Intel Xeon).", "HSE06 single point, 6 runs (77 to 80 atoms): 14 to 45 s each on 16 vCPUs (AMD EPYC, Intel Xeon)."]}